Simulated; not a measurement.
{"formula": "PdSnSb", "space_group": "P2_1/c", "property": "Bader charges", "method": {"name": "r²SCAN, with Bader's analysis of the density", "program": "our DFT code", "known_error": "In our tests on over 100 crystals, our DFT code's and VASP's mean charges of an element differed by 0.01 e in the median, and by about 0.3 e at most, in perchlorates, where our DFT code's match a calculation with all the electrons."}, "notes": ["A Bader charge is not an oxidation state: in a salt it's usually smaller, and in an alloy it also counts how the atoms share the space.", "Our own script averages the atoms' charges, and gives any maximum of the density on a bond between two like atoms of a non-metal or metalloid to those atoms.", "Electrons between the atoms, as in an electride, count as an atom's unless the density has a maximum there.", "The values leave out spin–orbit coupling."], "structure": {"cell": {"a": 6.795, "b": 6.755, "c": 6.906, "beta": 119.58}, "sites": [["Pd", "4e", 0.2409, 0.0038, 0.0076], ["Sn", "4e", 0.1577, 0.6424, 0.823], ["Sb", "4e", 0.3422, 0.1317, 0.6936]], "relaxed_in": "r²SCAN", "starting_structure": "a guess, made by putting other elements into another crystal's structure, and relaxing or resizing it with learned potentials"}, "values": {"mean_charges_e": {"Pd": -0.6, "Sn": 0.53, "Sb": 0.07}, "mean_basin_volumes_Å3": {"Pd": 19.9, "Sn": 22.7, "Sb": 26.3}}, "ground_state": {"method": "r²SCAN", "program": "our DFT code", "energy_above_hull_meV_per_atom": 0, "magnetic_order": "none"}, "run_times": {"this_property": ["Our DFT code, r²SCAN single point with Bader charges (12 atoms, 300 k-points): 26 s on 16 vCPUs (AMD EPYC)."]}}